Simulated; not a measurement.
{"series": "Pairs of F on a site of O with a defect on a site of O in bixbyite Sc2O3, at the charge -1", "what_changes": "the partner", "about": "These values are gathered from the members' own records, and the series may have further members that aren't given here. A pair of members is compared in the methods that have both. The methods disagree on it if two put it in opposite orders, each by more than any stated margin, and it's otherwise too close to tell if one is within that margin. Signs are counted likewise. A percentage is null where the mean size is within the margin. Agreement between methods doesn't show that they're right.", "quantities": [{"quantity": "the relaxation volume with the Fermi level tied to the valence band's edge, in Å³", "methods_and_checks": ["Plane-wave PAW DFT, from supercells' stresses, with each method on its own lattice. Against measurements, and as a share of their mean size, HSE06 missed the volumes of 12 dopants in Si, Ge, GaAs and diamond by 20% on average, the pressure shifts of 16 levels in Si, Ge, GaAs and InP by 19%, and the traceless dipoles of 6 defects in Si and diamond by 26%, with every clear sign right. Most of those levels' shifts are largely the band's own. No other host was checked, and so no oxide or nitride."], "members": [{"member": "F on a site of O", "HSE06": 7.7, "DD-r²SCAN": 7.3, "r²SCAN": 7.5}, {"member": "N on a site of O", "HSE06": 6.9, "DD-r²SCAN": 6.6, "r²SCAN": 6.6}, {"member": "a vacancy of O", "HSE06": 6.0, "DD-r²SCAN": 5.6, "r²SCAN": 5.7}], "agreement": {"margin": 0.7, "all methods": {"on_each_member's_sign": {"agree": 3, "disagree": 0}, "on_each_pair's_order": {"agree": 2, "disagree": 0, "too_close_to_tell": 1}}, "DD-r²SCAN against HSE06": {"on_each_member's_sign": {"agree": 3, "disagree": 0}, "on_each_pair's_order": {"agree": 2, "disagree": 0, "too_close_to_tell": 1}, "mean_difference": -0.367, "mean_absolute_difference_as_percent_of_the_mean_size": 5.3, "mean_absolute_difference_in_changes_between_members_as_percent_of_their_mean_size": 5.9}, "r²SCAN against HSE06": {"on_each_member's_sign": {"agree": 3, "disagree": 0}, "on_each_pair's_order": {"agree": 3, "disagree": 0}, "mean_difference": -0.267, "mean_absolute_difference_as_percent_of_the_mean_size": 3.9, "mean_absolute_difference_in_changes_between_members_as_percent_of_their_mean_size": 5.9}}}]}